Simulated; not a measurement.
{"reaction": "RuCl4 + Cl2 → RuCl6", "what": "Oxidative addition in the gas: the metal inserts into the Cl–Cl bond of Cl2.", "about": "One reaction of two uncharged molecules in the gas. The first is a precursor for atomic layer or chemical vapour deposition, a fragment of one or the product of its earlier exchanges, and the other a co-reactant, etchant, by-product or radical that it may meet. Such reactions run where doses overlap, and are only analogues of those on a surface. The reaction was listed by rule, so the same pair may react faster in another way, and its molecules may never have been made. Each is taken as a monomer, though some, such as BH3 and many of Al's, dimerise. Formulas show which atoms are joined, and no multiple bonds.", "method": {"program": "PySCF 2.15.1, in Gaussian basis sets with density fitting. Elements beyond Kr have scalar-relativistic core potentials, and lighter ones no relativity.", "search": "The learned potential OrbMol-v2 searched each molecule's shapes, conformers and spins. It sought the path from random guesses with the bonds half made, and by drawing the free molecules together, and followed each saddle down on both sides. Isomers of one complex are taken to interconvert freely.", "structures": "The lowest few forms of each molecule and the lowest path's saddles were relaxed in ωB97X-D3(BJ), in def2-TZVP with def2-SVP on C and H. So were that path's intermediates, and the reactants' complex and the deepest one where the potential binds them by over 34 kJ/mol, in one whole spin. That functional also gave the harmonic vibrations (by finite differences), the dipoles, the Mayer bond orders and the Hirshfeld charges, whose free atoms are spherical, spin-restricted Hartree–Fock ones.", "energies": "Single points on those structures in def2-TZVPD, with no counterpoise correction. ωB97M-V is the main method, and each molecule has the spin that is lowest in it. Open shells are unrestricted, and so is a singlet saddle, pair's complex or molecule with a partly filled d shell, where ωB97X-D3(BJ) finds that lower. Those states were tested for stability only in that functional, from which the others start. The d⁰ molecules of Cr, Ru and Os were tested too, unless a doubt says otherwise, but are taken as open shells only where all four functionals prefer that by 8 kJ/mol or more, since exact exchange favours it. Other singlet molecules are restricted and untested. r²SCAN has no exact exchange, and usually puts barriers too low. Spin–orbit coupling is left out, but for the levels of free O, OH and halogen atoms, which are from separate first-order PBE0 runs in our DFT code.", "thermal_terms": "Ideal gases at 1 bar, of rigid rotors with unscaled harmonic vibrations, each in one conformer. The entropy of modes under about 100 cm⁻¹ is damped by Grimme's formula. All the methods share these terms."}, "known_errors": ["Against measurements on small molecules, ωB97M-V missed three of our five marks. Its reaction enthalpies are off by 7 kJ/mol on average (8%) in 27 cases with no transition metal, which passed, and by 20 (24%) in 14 with one, which missed. Its 16 rates of abstraction are off threefold on average, which passed. Its 12 other rates are off twentyfold, and their changes between like cases by 106%, which missed. The worst are its only two of transition metals: Ti(NMe2)4 with NH3 is ten million times too slow, for no known reason, and Fe(CO)4 with H2, which changes spin, 20,000 times too fast. Its 20 activation energies are off by 7 kJ/mol (42%), which missed. In that order CCSD(T), which lacks that Ti case, is off by 6%, 16%, elevenfold, eightfold and 21%. Four more cases have no calculated rate. Nearly all the rates are of silanes and germanes, and none is of Mo, W, Ru, Rh or Ir, nor of an exchange between centres, a silylation, an addition to an oxo or a transfer of O.", "In 47 random cases with a rate, most of them small, a separate search from other random starts gave one over ten times higher in 1 (2%), by 300,000 times, and over ten times lower in 2.", "DFT refines only the potential's lowest saddle for a stage, unless that fails. "], "molecules": {"RuCl4": {"spin": "singlet", "other_spins_over_it_kJ_mol": {"quintet": {"ωB97M-V": 25.2, "PW6B95-D3(BJ)": 20.9, "PBE0-D3(BJ)": 6.1, "r²SCAN-D4": -11.8}, "triplet": {"ωB97M-V": 33.0, "PW6B95-D3(BJ)": 28.4, "PBE0-D3(BJ)": 22.0, "r²SCAN-D4": 18.0}}, "charges_e": ["Ru +0.51"], "dipole_D": 0.01, "symmetry_number": 12}, "Cl2": {"spin": "singlet", "reacting_bonds": ["Cl–Cl 1.98 Å, order 1.10"], "charges_e": ["Cl -0.00"], "dipole_D": 0.0, "symmetry_number": 2}, "RuCl6": {"spin": "triplet", "other_spins_over_it_kJ_mol": {"singlet, as one determinant that mixes spins (⟨S²⟩ is 2.02 in ωB97M-V), so the pure spin's gap can be twice this": {"ωB97M-V": 42.7, "PW6B95-D3(BJ)": 35.0, "PBE0-D3(BJ)": 37.8, "r²SCAN-D4": 43.3}}, "reacting_bonds": ["Ru–Cl 2.40 Å, order 0.64"], "charges_e": ["Ru +0.56"], "dipole_D": 0.3, "symmetry_number": 2}}, "the_parted_bond_in_the_product": "Cl–Cl 2.53 Å, order 0.48", "reaction_enthalpy_at_298_K_kJ_mol": {"ωB97M-V": 62.6, "PW6B95-D3(BJ)": 20.4, "PBE0-D3(BJ)": 5.6, "r²SCAN-D4": -53.6, "range": "116.2 kJ/mol, 327% of their mean size", "signs": "differ"}, "of_which_zero_point_kJ_mol": 4.1, "reaction_entropy_at_298_K_J_mol_K": -142.3, "ωB97M-V_reaction_free_energy_at_1_bar_kJ_mol": {"100 °C": 115.3, "200 °C": 128.8, "300 °C": 141.9, "400 °C": 154.8}, "doubts": ["A single product has to lose its energy in collisions, so at a reactor's low pressure the rate can be far lower, or the product may fall apart in another way.", "Some of these results are doubtful; see the notes after them."], "notes_on_the_results": {"doubts": ["RuCl4 is lower as a quintet in r²SCAN-D4 (12 kJ/mol), but every method's values are for the singlet.", "RuCl6 mixes spins (⟨S²⟩ is 3.03 in ωB97M-V, for 2), so one determinant describes it poorly, and nothing was projected out.", "The rate is the singlet path's, which the products in their lowest spins can reach only by a change of spin. That crossing wasn't calculated, and can make it far slower, unless they can first form in that spin at little cost.", "The triplet path has no rate, and may lie lower, so the real rate may be far higher than the one given."]}, "run_times": ["search over shapes, conformers and spins, with the learned potential OrbMol-v2, 3 runs (2 to 7 atoms): 12 to 46 s each on 4 vCPUs (AMD EPYC, Intel Xeon).", "ωB97X-D3(BJ) relaxations and vibrations, and single points in four functionals, in PySCF, 2 runs (5 to 7 atoms): 3,400 to 14,045 s each on 16 vCPUs (AMD EPYC).", "ωB97X-D3(BJ) relaxations and vibrations, and single points in four functionals, in PySCF (2 atoms): 15 s on 4 vCPUs (Intel Xeon).", "search for a reaction's path, with the learned potential OrbMol-v2, 4 runs (7 atoms): 143 to 257 s each on 16 vCPUs (AMD EPYC).", "ωB97X-D3(BJ) saddle search and vibrations, and single points in four functionals, in PySCF, 2 runs (7 atoms): 7,832 to 10,598 s each on 8 vCPUs (Intel Xeon)."]}